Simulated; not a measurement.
{"formula": "Sr6ScRu2O12", "space_group": "C2/m", "property": "phonon spectrum", "method": {"name": "harmonic phonons by finite displacements in r²SCAN", "program": "Our DFT code for the forces and phonopy 4.13 for the interpolation, with our own scripts for the force constants and sums", "known_error": "In our tests of r²SCAN, 11 of 136 crystals with a measured structure had an imaginary mode, and in 7 crystals whose lowest mode was at 20i to 73i cm⁻¹, VASP's lay within 9 cm⁻¹ of it."}, "notes": ["The force constants are from frozen waves at 6 distinct wavevectors, on a superlattice that is at least 11 Å across. The softest waves were calculated again with more k-points.", "The electrons are smeared by 0.15 eV, which weakens any anomaly that comes from the Fermi surface.", "The zone's boundary is listed only where a wave doubles the cell.", "r²SCAN can invent an imaginary mode in a magnetic metal: in our test it gave a stable ferromagnet (hcp Co) a large one, in two programs.", "The k-points can move a metal's low modes far: in our tests a denser mesh raised one by half in one metal, and made a large imaginary one real in another.", "The spectrum is that of this magnetic state, and weak moments that the real metal lacks could hide an instability.", "The dispersion's lines are in the reciprocal axes of the conventional cell, and run from Γ up to the wave that doubles the primitive cell. A point with * is interpolated, which is least sure for the lowest branches, and can make a real mode imaginary.", "A negative frequency is an imaginary one.", "Wavevectors q are in the reciprocal axes of the conventional cell.", "The remaining notes are on the crystal's structure and ground state.", "Without a U, r²SCAN can turn an insulating oxide or halide with moments into a metal.", "r²SCAN can give a metal moments that are too large, or that the real one lacks, and can choose the wrong order."], "caution": "Some of these results are doubtful; see the notes after them.", "values": {"has_imaginary_modes": null, "highest_frequency_cm-1": 811, "optical_frequencies_at_gamma_cm-1": [65, 75, 80, 81, 94, 104, 105, 107, 107, 116, 125, 130, 141, 145, 146, 150, 153, 154, 154, 163, 178, 187, 189, 198, 208, 211, 227, 234, 239, 246, 248, 265, 265, 276, 288, 331, 332, 336, 338, 348, 352, 363, 370, 381, 382, 386, 398, 425, 467, 489, 494, 518, 520, 568, 621, 625, 625, 685, 707, 810], "frequencies_at_zone_boundary_cm-1": {"q = (1, 0, 0)": [-7, 66, 68, 72, 75, 80, 94, 98, 102, 103, 103, 105, 107, 111, 114, 135, 136, 137, 155, 156, 156, 163, 170, 179, 191, 193, 195, 199, 208, 208, 213, 236, 244, 271, 273, 274, 278, 292, 295, 311, 330, 352, 358, 360, 360, 375, 379, 392, 394, 404, 418, 465, 482, 490, 499, 551, 556, 626, 628, 654, 668, 703, 808], "q = (1, 0, 1/2)": [32, 72, 73, 75, 77, 88, 93, 96, 96, 101, 106, 108, 120, 129, 130, 136, 138, 150, 153, 155, 161, 164, 168, 171, 171, 187, 189, 199, 202, 203, 232, 232, 247, 247, 270, 278, 287, 290, 296, 308, 328, 352, 353, 364, 368, 372, 388, 392, 393, 410, 416, 448, 476, 487, 515, 560, 571, 628, 629, 655, 668, 703, 803], "q = (0, 0, 1/2)": [66, 68, 77, 79, 80, 85, 89, 90, 96, 98, 110, 118, 131, 132, 132, 136, 141, 148, 150, 156, 158, 159, 160, 173, 178, 180, 188, 203, 210, 210, 231, 236, 240, 246, 270, 273, 280, 287, 324, 330, 331, 336, 354, 355, 359, 370, 380, 380, 396, 414, 417, 449, 475, 489, 516, 520, 608, 625, 625, 627, 686, 706, 801], "q = (1/2, 1/2, 1/2)": [72, 79, 91, 94, 96, 98, 98, 101, 101, 109, 111, 120, 128, 130, 137, 137, 144, 152, 152, 155, 162, 167, 172, 176, 180, 181, 212, 215, 223, 232, 239, 240, 241, 259, 266, 283, 286, 298, 303, 314, 325, 329, 336, 353, 356, 376, 388, 393, 405, 407, 428, 464, 472, 496, 497, 532, 547, 622, 639, 661, 674, 691, 786], "q = (1/2, 1/2, 0)": [86, 86, 88, 89, 94, 94, 100, 103, 104, 106, 107, 111, 118, 121, 130, 141, 143, 147, 150, 156, 158, 163, 168, 175, 189, 203, 214, 217, 230, 231, 240, 240, 242, 251, 274, 282, 286, 292, 306, 314, 331, 333, 338, 352, 357, 364, 375, 388, 406, 407, 434, 468, 481, 491, 508, 521, 524, 621, 639, 660, 673, 691, 788]}, "dispersion_cm-1": {"(ζ, 0, 0)": {"ζ = 0": [0, 0, 0, 65, 75, 80, 81, 94, 104, 105, 107, 107, 116, 125, 130, 141, 145, 146, 150, 153, 154, 154, 163, 177, 187, 189, 198, 208, 211, 227, 234, 239, 246, 248, 265, 265, 276, 288, 331, 332, 336, 338, 348, 352, 363, 370, 381, 382, 386, 398, 425, 467, 489, 494, 518, 520, 568, 621, 625, 625, 685, 707, 810], "ζ = 1/2*": [38, 40, 43, 63, 77, 82, 82, 99, 103, 103, 105, 108, 111, 123, 129, 131, 140, 142, 143, 154, 156, 163, 165, 183, 184, 187, 197, 206, 209, 221, 223, 238, 244, 259, 268, 270, 277, 299, 308, 308, 339, 349, 352, 355, 362, 379, 382, 388, 389, 395, 423, 466, 483, 496, 504, 536, 565, 623, 627, 637, 679, 705, 809], "ζ = 1": [-7, 66, 68, 72, 75, 80, 94, 98, 102, 103, 103, 105, 107, 111, 114, 135, 136, 137, 155, 156, 156, 163, 170, 179, 191, 193, 195, 199, 208, 208, 213, 236, 244, 271, 273, 274, 278, 292, 295, 311, 330, 352, 358, 360, 360, 375, 379, 392, 394, 404, 418, 465, 482, 490, 499, 551, 556, 626, 628, 654, 668, 703, 808]}, "(0, ζ, 0)": {"ζ = 0": [0, 0, 0, 65, 75, 80, 81, 94, 104, 105, 107, 107, 116, 125, 130, 141, 145, 146, 150, 153, 154, 154, 163, 177, 187, 189, 198, 208, 211, 227, 234, 239, 246, 248, 265, 265, 276, 288, 331, 332, 336, 338, 348, 352, 363, 370, 381, 382, 386, 398, 425, 467, 489, 494, 518, 520, 568, 621, 625, 625, 685, 707, 810], "ζ = 1/2*": [83, 86, 89, 90, 93, 94, 100, 101, 106, 106, 107, 110, 117, 126, 132, 137, 139, 151, 152, 154, 159, 160, 170, 174, 189, 203, 215, 220, 221, 230, 240, 242, 243, 262, 273, 275, 286, 288, 305, 326, 326, 331, 337, 352, 357, 364, 376, 387, 398, 415, 433, 467, 483, 491, 506, 520, 527, 624, 635, 655, 683, 686, 787], "ζ = 1": [-7, 66, 68, 72, 75, 80, 94, 98, 102, 103, 103, 105, 107, 111, 114, 135, 136, 137, 155, 156, 156, 163, 170, 179, 191, 193, 195, 199, 208, 208, 213, 236, 244, 271, 273, 274, 278, 292, 295, 311, 330, 352, 358, 360, 360, 375, 379, 392, 394, 404, 418, 465, 482, 490, 499, 551, 556, 626, 628, 654, 668, 703, 808]}, "(0, 0, ζ)": {"ζ = 0": [0, 0, 0, 65, 75, 80, 81, 94, 104, 105, 107, 107, 116, 125, 130, 141, 145, 146, 150, 153, 154, 154, 163, 177, 187, 189, 198, 208, 211, 227, 234, 239, 246, 248, 265, 265, 276, 288, 331, 332, 336, 338, 348, 352, 363, 370, 381, 382, 386, 398, 425, 467, 489, 494, 518, 520, 568, 621, 625, 625, 685, 707, 810], "ζ = 1/4*": [43, 43, 68, 75, 81, 83, 86, 94, 100, 101, 103, 110, 117, 127, 132, 133, 135, 140, 151, 153, 156, 168, 174, 176, 186, 188, 189, 201, 209, 221, 227, 239, 244, 247, 269, 274, 275, 287, 330, 332, 332, 337, 348, 356, 360, 370, 381, 383, 392, 400, 425, 456, 479, 497, 515, 521, 588, 623, 625, 625, 685, 706, 806], "ζ = 1/2": [66, 68, 77, 79, 80, 85, 89, 90, 96, 98, 110, 118, 131, 132, 132, 136, 141, 148, 150, 156, 158, 159, 160, 173, 178, 180, 188, 203, 210, 210, 231, 236, 240, 246, 270, 273, 280, 287, 324, 330, 331, 336, 354, 355, 359, 370, 380, 380, 396, 414, 417, 449, 475, 489, 516, 520, 608, 625, 625, 627, 686, 706, 801]}}, "density_of_states": {"bin_width_cm-1": 50, "percent_of_modes": [0, 12, 16, 13, 10, 8, 7, 10, 3, 5, 3, 1, 4, 4, 0, 1, 1], "percent_imaginary": "<0.1"}, "mean_frequency_cm-1": null, "zero_point_energy_meV_per_atom": null, "vibrational_entropy_J_per_K_mol_atoms": null, "isochoric_heat_capacity_J_per_K_mol_atoms": null}, "structure": {"cell": {"a": 16.791, "b": 5.599, "c": 6.883, "beta": 113.98}, "sites": [["Sr", "4i", 0.118, 0, 0.7122], ["Sr", "4i", 0.2124, 0, 0.2888], ["Sr", "4i", 0.4508, 0, 0.7108], ["Sc", "2a", 0, 0, 0], ["Ru", "4i", 0.3328, 0, 0.0015], ["O", "4e", 0.25, 0.25, 0], ["O", "4i", 0.0587, 0, 0.3334], ["O", "4i", 0.2805, 0, 0.6835], ["O", "4i", 0.3839, 0, 0.3171], ["O", "8j", 0.0855, 0.2583, -0.0025]], "relaxed_in": "r²SCAN", "starting_structure": "a guess, made by putting other elements into another crystal's structure, and relaxing or resizing it with learned potentials"}, "ground_state": {"method": "r²SCAN", "program": "our DFT code", "energy_above_hull_meV_per_atom": 0, "magnetic_order": "ferromagnetic", "kind_of_order_is_decided_in_this_method": false}, "notes_on_the_results": {"notes": ["It isn't settled whether any mode is imaginary. The lowest calculated mode is 7i cm⁻¹ at the zone-boundary point q = (1, 0, 0). That mode's stiffness is within the calculation's noise of zero. It has 70% of its kinetic energy on O and 30% on Sr. O moves furthest.", "The sums over the modes don't count as values, since they need every mode to be real, which is in doubt. With every imaginary mode taken as a real one of the same size, the sums over the zone give a mean frequency of 286 cm⁻¹, a zero-point energy of 53.2 meV per atom, and at 298 K an entropy of 24.5 and a heat capacity of 20.7 J/(K·mol of atoms). The lowest gap in the spectrum runs from 608 to 615 cm⁻¹.", "It's calculated as a metal, without LO–TO splitting, so if the real crystal has a gap, the top of each band of modes may be too low.", "The forces are those of its calculated ferromagnetic order at 0 K.", "The remaining notes are on the crystal's structure and ground state.", "The magnetic order is undecided, since the lowest states are too close to rank with confidence.", "The ground state leaves out spin–orbit coupling, which is strong on Ru, and can change or remove the moments, and with them the order and any gap."]}, "run_times": {"this_property": ["Our DFT code, r²SCAN single point, 214 runs (spin-polarised): from 43 s (21 atoms, 192 k-points) to 6.5 min (42 atoms, 192 k-points) on 16 vCPUs (AMD EPYC), summing to 10 h.", "phonopy, phonon spectrum and thermal properties from given force constants (21 atoms): 3 s on 4 vCPUs (Intel Xeon).", "phonopy, phonon density of states from given force constants (21 atoms): 2 s on 4 vCPUs (Intel Xeon).", "phonopy, phonon dispersion from given force constants (21 atoms): 1 s on 4 vCPUs (Intel Xeon).", "Together these used 160 vCPU-hours."]}}